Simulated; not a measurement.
{"formula": "K5CoPoO2", "space_group": "P4/mmm", "property": "altermagnetism and spin splitting", "method": {"name": "r²SCAN+rVV10", "program": "dft", "known_error": "Its classing of a given order agreed with a second analysis for all 137 antiferromagnets in our tests, so it is as sure as the calculated order and structure."}, "notes": ["These values belong to the calculated collinear order, which may well not be the real one, and another order would have others.", "In the calculated order, spins are opposed in all of the Co–Co pairs at 5.40 Å and in none at 7.64 Å. The real crystal's pattern can be another.", "The values leave out spin–orbit coupling.", "The remaining notes are on the crystal's structure and ground state.", "Nearly all the compounds of Po from which the hull is built are copies of like elements' compounds, so a missing competing phase is likelier than usual.", "Without a U, the gap in r²SCAN+rVV10 of a compound with moments on an open d shell can be several times too narrow.", "r²SCAN+rVV10 can choose the wrong magnetic order, or give one to a crystal that really has none."], "structure": {"cell": {"a": 5.404, "c": 8.866}, "sites": [["K", "1a", 0, 0, 0], ["K", "4i", 0, 0.5, 0.2773], ["Co", "1b", 0, 0, 0.5], ["Po", "1c", 0.5, 0.5, 0], ["O", "2g", 0, 0, 0.3043]], "relaxed_in": "r²SCAN+rVV10", "starting_structure": "a guess, made by putting other elements into another crystal's structure, with its cell estimated from like compounds, by learned potentials and a fit to DFT's volumes"}, "values": {"is_altermagnet": false, "largest_spin_moment_within_a_sphere_μB": 1.68}, "ground_state": {"method": "r²SCAN+rVV10", "program": "dft", "energy_above_hull_meV_per_atom": 0, "magnetic_order": "antiferromagnetic"}, "notes_on_the_results": {"notes": ["It isn't an altermagnet, since a translation takes one spin's atoms to the other's, which makes the two spins' bands the same at every k-point. None of the orders that were searched is one."]}}